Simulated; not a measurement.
{"formula": "Y4AlSn3", "space_group": "Pmm2", "property": "Bader charges", "method": {"name": "r²SCAN, with Bader's analysis of the density", "program": "our DFT code", "known_error": "In our tests on over 100 crystals, our DFT code's and VASP's mean charges of an element differed by 0.01 e in the median, and by about 0.3 e at most, in perchlorates, where our DFT code's match a calculation with all the electrons."}, "notes": ["Sites are numbered by element in the order of the structure's list, and are given only where an element's atoms differ by 0.05 e or more.", "A Bader charge is not an oxidation state: in a salt it's usually smaller, and in an alloy it also counts how the atoms share the space.", "Our own script averages the atoms' charges, and gives any maximum of the density on a bond between two like atoms of a non-metal or metalloid to those atoms.", "Electrons between the atoms, as in an electride, count as an atom's unless the density has a maximum there.", "The values leave out spin–orbit coupling."], "values": {"mean_charges_e": {"Y": 1.53, "Al": -0.9, "Sn": -1.73}, "charges_of_unlike_sites_e": {"Sn1": -1.53, "Sn2": -2.13, "Sn3": -1.54}, "mean_basin_volumes_Å3": {"Y": 18.4, "Al": 29.4, "Sn": 37.6}}, "structure": {"cell": {"a": 4.228, "b": 4.509, "c": 11.322}, "sites": [["Y", "1a", 0, 0, 0], ["Y", "1b", 0, 0.5, 0.5095], ["Y", "1c", 0.5, 0, 0.28], ["Y", "1d", 0.5, 0.5, 0.7779], ["Al", "1a", 0, 0, 0.7248], ["Sn", "1b", 0, 0.5, 0.2363], ["Sn", "1c", 0.5, 0, 0.5622], ["Sn", "1d", 0.5, 0.5, 0.0516]], "relaxed_in": "r²SCAN", "starting_structure": "a guess, made by putting other elements into a known structure and scaling its cell"}, "ground_state": {"method": "r²SCAN", "program": "our DFT code", "energy_above_hull_meV_per_atom": 44, "magnetic_order": "none"}, "run_times": {"this_property": ["Our DFT code, r²SCAN single point with Bader charges (8 atoms, 432 k-points): 41 s on 4 vCPUs (AMD EPYC)."]}}